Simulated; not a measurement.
{"formula": "YHfPt", "space_group": "Pnma", "property": "orbital make-up of the electronic states", "method": {"name": "r²SCAN, with Löwdin's projections of the states", "program": "our DFT code", "known_error": "In our tests on 61 crystals, our DFT code and VASP agreed within 0.05 eV on a centre and 1 point on a share nine times in ten, but another choice of orbitals often changes a share by 10 to 60% of itself, and typically moves a centre by 0.1 eV, or by 0.3 for an early metal's d and 0.7 for a metal's p."}, "notes": ["Our DFT code projects the states on free atoms' orbitals, made orthogonal by Löwdin's method, and our own script averages over energy, so counts and shares are approximate.", "A shell's centre is the mean energy of the middle 80% of its filled states, over all its element's atoms, and its marks are the means around their 10% and 90% points. Its count includes its share of the bonds, so a formally empty shell has one too.", "Energies are from the Fermi level, and states are counted down to −12 eV, or −17 for Y 4d and Hf 5d. A shell may have gaps between its marks, so its centre is a mean and needn't be a level. Weight in a distant band can pull a mark far out, and the centre too.", "Densities of states are of both spins, and are converged to about 5%, except beside narrow peaks and in dips. Those at the Fermi level are averaged over about 0.1 eV, so beside a steep edge they take in its tail.", "The rest of the states lies in shells that aren't named, such as most elements' outer s, or in no orbital, as between the atoms. Most metals' empty p shells aren't projected on, so their neighbours' counts and shares take in part of that weight.", "The d shell of Y is wide enough to take in part of the neighbours' states, so its weight in the filled states and at the Fermi level can be too high.", "These states are calculated without spin–orbit coupling, which would split Hf 5d and Pt 5d."], "caution": "The crystal's structure or ground state is in some doubt; see the notes after the results.", "structure": {"cell": {"a": 7.141, "b": 4.662, "c": 8.136}, "sites": [["Y", "4c", 0.0188, 0.25, 0.1774], ["Hf", "4c", 0.1437, 0.25, 0.5783], ["Pt", "4c", 0.2738, 0.25, 0.905]], "relaxed_in": "r²SCAN", "starting_structure": "a guess, made by putting other elements into another crystal's structure, and relaxing or resizing it with learned potentials"}, "values": {"filled_shells": {"Y 4d": {"electrons_per_atom": 2.0, "centre_eV": -2.11, "lower_mark_eV": -4.8, "upper_mark_eV": -0.3}, "Hf 5d": {"electrons_per_atom": 3.0, "centre_eV": -2.24, "lower_mark_eV": -4.7, "upper_mark_eV": -0.3}, "Pt 5d": {"electrons_per_atom": 8.8, "centre_eV": -4.08, "lower_mark_eV": -4.6, "upper_mark_eV": -3.4}}, "states_at_the_fermi_level_per_eV_per_atom": 0.69, "mean_states_per_eV_per_atom_in_ranges_from_the_fermi_level": {"−1.5 to 0 eV": 0.72, "−0.3 to 0 eV": 0.79, "0 to 0.3 eV": 0.66, "0 to 1.5 eV": 0.91}, "shares_at_the_fermi_level_percent": {"Y 4d": 37, "Hf 5d": 36, "Pt 5d": 7, "the rest": 20}, "states_at_the_fermi_level_per_eV_per_atom_of_its_element": {"Y 4d": 0.77, "Hf 5d": 0.74, "Pt 5d": 0.14}}, "ground_state": {"method": "r²SCAN", "program": "our DFT code", "energy_above_hull_meV_per_atom": 0, "magnetic_order": "none"}, "notes_on_the_results": {"notes": ["Within 1.5 eV of the Fermi level the density of states, per eV and atom and averaged over about 0.1 eV, is highest (1.50) at +1.35 eV. Within 1.5 eV of the Fermi level it is lowest (0.22) at −1.30 eV.", "The remaining notes are on the crystal's structure and ground state.", "Learned potentials relaxed some other structures of this formula and put them higher, and DFT didn't calculate them, so one may still be lower."]}, "run_times": {"this_property": ["Our DFT code, r²SCAN single point with density of states (12 atoms, 200 k-points, 1,008-point k-mesh for the density of states): 44 s on 16 vCPUs (AMD EPYC)."]}}